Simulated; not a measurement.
{"material": "amorphous Ge₃₀Si₈Te₄₆.₅Se₁₅.₅", "family": "chalcogenide glasses", "design": {"Ge": 30, "As": 0, "Sb": 0, "Si": 8, "Ga": 0, "chalcogens": {"Te": 75, "Se": 25}}, "nominal_atomic_percent": {"Ge": 30, "Si": 8, "Te": 46.5, "Se": 15.5}, "method": "One small cell of this glass, which a learned potential quenched from the melt. r²SCAN-D3 in the DFT code relaxed the atoms without spin, in a cell whose volume the potential had set, and HSE06 was run on the result. A gap lies between a cell's highest filled and lowest empty levels at Γ. The gap without tail states leaves about four orbitals per hundred atoms out of each band. The formation energy is from the elements' crystals, with no correction. The quench is many orders of magnitude faster than any real melt's, and the glass has no hydrogen or pores, so a deposited film may be denser or lighter. This composition may crystallise or unmix when it is really melted. In tests r²SCAN-D3 lowered the potential's resting cells by 20 to 75 meV/atom, so the potential's structures are approximate.", "check_against_measurements": "None of these values has been checked against measurements.", "atoms_in_the_cell": {"Ge": 24, "Se": 13, "Si": 6, "Te": 37}, "shows_crystalline_order": false, "formation_energy_ev_per_atom": -0.04, "r2scan_gap_ev": 0.411, "r2scan_gap_without_tail_states_ev": 1.124, "hse06_gap_ev": 0.566, "hse06_gap_without_tail_states_ev": 1.485, "relaxation": {"converged": true, "steps": 15, "energy_change_ev": -2.061, "largest_force_left_ev_per_angstrom": 0.019}, "structure_from_the_learned_potential": {"cubic_cell_side_angstrom": 13.84, "positions_angstrom": {"Ge": [[13.121, 2.89, 13.192], [0.822, 3.452, 2.255], [3.583, 12.532, 9.269], [13.355, 3.16, 5.737], [0.03, 11.567, 10.818], [5.591, 2.187, 8.588], [9.808, 4.241, 4.04], [11.693, 6.24, 1.34], [12.482, 13.064, 4.442], [9.158, 3.204, 7.275], [12.206, 0.731, 12.276], [1.377, 10.802, 6.086], [4.574, 5.397, 12.4], [9.42, 9.117, 11.105], [6.521, 12.226, 11.314], [10.686, 6.682, 12.881], [6.985, 7.003, 12.08], [11.041, 12.43, 12.966], [10.992, 10.97, 4.962], [12.139, 3.582, 9.652], [6.484, 2.398, 4.189], [9.976, 12.521, 1.362], [7.366, 4.401, 0.629], [4.674, 13.396, 5.934]], "Se": [[11.47, 0.197, 2.394], [0.529, 7.882, 8.555], [11.429, 7.867, 10.875], [13.426, 5.487, 5.057], [7.682, 8.026, 9.952], [2.997, 6.373, 0.149], [3.023, 6.453, 3.826], [3.279, 9.345, 6.144], [3.132, 5.643, 7.106], [2.852, 4.677, 10.79], [4.161, 7.922, 9.495], [1.539, 2.722, 0.1], [12.918, 4.728, 11.644]], "Si": [[4.069, 5.656, 9.18], [6.37, 12.545, 2.997], [4.082, 5.656, 1.982], [0.958, 5.7, 3.206], [13.528, 9.632, 7.351], [2.684, 7.812, 7.74]], "Te": [[7.649, 13.685, 4.858], [2.019, 13.126, 7.158], [7.538, 9.04, 5.508], [10.101, 10.256, 2.594], [8.829, 8.554, 13.635], [4.32, 2.249, 6.295], [6.435, 6.522, 1.94], [8.573, 2.671, 2.195], [9.331, 11.783, 10.93], [7.462, 13.213, 0.817], [10.933, 2.021, 5.656], [0.977, 1.643, 4.172], [0.581, 0.26, 11.013], [4.019, 13.404, 3.304], [6.105, 10.016, 3.077], [11.967, 8.629, 5.679], [10.7, 1.505, 10.319], [9.922, 6.817, 3.139], [12.928, 10.675, 13.094], [4.265, 10.476, 0.809], [5.928, 11.585, 8.726], [5.571, 9.824, 12.385], [4.181, 0.985, 10.466], [7.564, 4.548, 5.606], [4.214, 3.141, 2.353], [8.865, 4.794, 12.282], [2.441, 10.654, 10.719], [0.012, 7.57, 1.782], [6.344, 4.624, 9.29], [12.0, 3.611, 1.674], [0.577, 11.323, 3.676], [0.377, 2.982, 8.197], [7.923, 1.055, 8.286], [8.916, 11.053, 6.648], [12.217, 11.222, 8.785], [10.425, 5.15, 8.507], [5.355, 2.986, 13.441]]}}, "structure_relaxed_by_dft": {"cubic_cell_side_angstrom": 13.84, "positions_angstrom": {"Ge": [[13.04, 2.811, 13.417], [1.384, 3.417, 2.489], [3.634, 12.449, 9.295], [13.19, 3.179, 5.882], [0.165, 11.564, 10.719], [5.646, 1.945, 8.783], [9.531, 4.174, 3.89], [11.324, 6.054, 1.336], [12.759, 12.958, 4.754], [9.204, 3.241, 7.359], [12.267, 0.76, 12.291], [1.523, 10.609, 6.072], [4.305, 5.405, 12.123], [9.541, 9.292, 11.209], [6.706, 12.879, 11.251], [10.288, 6.758, 13.052], [6.778, 7.63, 11.91], [11.334, 12.417, 13.1], [11.19, 10.912, 4.894], [12.041, 3.599, 9.847], [6.261, 2.171, 4.431], [10.303, 12.404, 1.512], [6.968, 4.484, 0.459], [4.836, 13.123, 5.902]], "Se": [[11.635, 0.086, 2.731], [0.826, 7.659, 8.355], [11.416, 7.779, 11.192], [13.121, 5.435, 4.989], [7.889, 8.495, 9.77], [2.442, 5.997, 13.665], [2.614, 6.872, 3.503], [3.538, 9.336, 6.078], [3.394, 5.544, 6.752], [2.69, 4.543, 10.417], [4.451, 7.68, 9.279], [1.38, 2.305, 0.369], [13.059, 4.6, 11.793]], "Si": [[4.108, 5.438, 8.928], [6.712, 12.578, 2.974], [3.655, 5.852, 1.707], [0.656, 5.676, 3.165], [13.69, 9.414, 7.3], [2.968, 7.68, 7.529]], "Te": [[7.76, 13.653, 5.068], [2.084, 12.935, 7.194], [7.401, 9.044, 5.683], [10.397, 10.073, 2.567], [8.69, 8.795, 13.654], [4.319, 1.915, 6.548], [6.018, 6.705, 1.545], [8.009, 2.797, 2.094], [9.751, 11.911, 10.983], [7.878, 13.055, 0.779], [10.93, 1.821, 6.009], [0.916, 1.707, 4.39], [0.546, 0.275, 10.907], [4.519, 0.01, 3.189], [6.145, 10.101, 2.948], [11.954, 8.552, 5.724], [10.495, 1.67, 10.687], [9.415, 6.696, 2.946], [13.288, 10.779, 13.104], [4.407, 10.861, 0.771], [6.097, 11.812, 8.754], [5.672, 10.486, 12.194], [4.193, 0.786, 10.754], [7.571, 4.543, 5.738], [4.037, 3.469, 2.527], [8.485, 5.061, 12.206], [2.547, 10.556, 10.695], [13.487, 7.403, 1.693], [6.349, 4.383, 9.279], [11.749, 3.509, 1.72], [0.874, 11.359, 3.699], [0.306, 3.305, 8.297], [8.032, 1.025, 8.371], [8.975, 11.023, 6.462], [12.31, 10.862, 8.796], [10.285, 5.184, 8.747], [5.269, 3.003, 12.989]]}}, "run_times": ["a learned potential's quench at 0.5 K/ps in LAMMPS, 4 melts to a run, 4 runs (400 atoms): 4,758 to 5,033 s each on 4 vCPUs (AMD EPYC, Intel Xeon).", "a learned potential's quench of 6 small cells in LAMMPS (79 atoms): 233 s on 4 vCPUs (Intel Xeon).", "r²SCAN-D3 relaxation, 6 runs (79 to 82 atoms): 111 to 689 s each on 16 vCPUs (AMD EPYC, Intel Xeon).", "r²SCAN-D3 single point, 6 runs (79 to 82 atoms): 10 to 24 s each on 16 vCPUs (AMD EPYC, Intel Xeon).", "HSE06 single point, 6 runs (79 to 82 atoms): 31 to 88 s each on 16 vCPUs (AMD EPYC, Intel Xeon)."]}